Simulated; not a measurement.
{"material": "R-3m CaGa₂As₂(11-20) on P-4m2 AlGaAs₂(100) [zincblende (110)]", "family": "junctions of semiconductors and insulators", "design": {"substrate": "AlGaAs2", "film": "CaGa2As2", "fit": 1}, "method": "One abrupt interface between two stoichiometric slabs in vacuum, at 0 K, with the film strained to the substrate. Indices are on the axes of each space group's standard setting. Each crystal was relaxed beforehand in r²SCAN+rVV10 in VASP. The learned potential PET-MAD ranked its faces and endings, and with D3 chose the arrangement, and but for magnetic metals and some other magnets set the film's thinning and inner displacements and each slab's far face, which DFT holds as they are. r²SCAN+rVV10 in our DFT code (PAW, 480 eV, dipole correction) relaxed up to 6 Å on each side of the interface, and the same atoms of each slab alone, for up to three pairs of endings. The values are those of the pair with the highest work of separation less the cost of its two cuts, which is the potential's less what the bare slabs gain in DFT. Band edges are those of the unstrained bulk crystals in HSE06, plus any spin–orbit shift from r²SCAN in VASP, lined up by the atoms' potentials in each slab's middle, and followed to the interface along any field there.", "check_against_measurements": {"summary": "The valence offsets were compared with published measurements on 103 pairs, whatever face was measured, and the conduction offsets on 40, many of them derived from measured gaps. They were 0.91 and 0.93 eV off (root mean square). Half of the valence offsets were within 0.38 eV, but 19 missed by over 1 eV, and the worst by 3.9 eV. Sorted afterwards, those with a face that is said to be made neutral by a partly filled plane, or with a warning of a field, did no better than predicting no change, and those with a gap of over 6 eV were about 1.2 eV off. The work and the dipole are unchecked. About a fifth of the library was added after this comparison: most of its magnets, ordered alloys and semimetals, every crystal of over 24 atoms, and those with Pr, Nd or a noble gas.", "properties": {"valence offset": {"bar": "missed, with a mean error in a change of 0.92 eV, against a bar of 0.35 and 1.76 for predicting no change", "least_change_taken_as_resolved": "0.95 eV"}, "conduction offset": {"bar": "missed, with a mean error in a change of 0.70 eV, against a bar of 0.35 and 1.42 for predicting no change", "least_change_taken_as_resolved": "0.95 eV"}}}, "known_limit": "Our DFT code often warns that a k-mesh, which is shifted off Γ, lacks the crystal's symmetry. For 107 bulk crystals with that warning, the HSE06 gaps were within 0.1 eV of VASP's. Its effect on the slabs is untested.", "warnings": ["Under this face, AlGaAs₂'s ordered cell has planes with unlike shares of Ga and Al, where a random alloy's are alike. So its bare levels and the values belong to this ordering and ending, and needn't be the alloy's.", "AlGaAs₂ is a small ordered cell, which stands for a crystal whose mixed atoms are usually disordered. Its gap and band edges may differ from a random one's by a few tenths of an eV.", "Nothing tests how far the two crystals would react in time, or whether this interface could be grown. Other faces, endings or oxygen contents can give very different values."], "substrate": {"formula": "AlGaAs2", "space_group": "P-4m2", "lattice_lengths_A": [3.996, 3.996, 5.672], "face": "(100)", "cells_in_the_ending": 1, "outer_planes_before_relaxing": "AlAs, GaAs at 2.0 Å", "on_the_relaxed_bare_face": "each element's outermost atom lies at a depth of 0.0 Å for As, 0.7 Å for Al and 2.1 Å for Ga", "hse06_gap_eV": 1.75, "r2scan_rvv10_gap_without_spin_orbit_coupling_eV": 1.46, "spin_orbit_coupling_included": true, "bare_ionisation_energy_eV": 5.41, "bare_electron_affinity_eV": 3.66}, "film": {"formula": "CaGa2As2", "space_group": "R-3m", "lattice_lengths_A": [3.976, 3.976, 24.89], "face": "(11-20)", "cells_in_the_ending": 1, "outer_planes_before_relaxing": "CaGa₂As₂, CaGa₂As₂ at 2.0 Å", "on_the_relaxed_bare_face": "each element's outermost atom lies at a depth of 0.0 Å for As, 0.2 Å for Ca and 0.4 Å for Ga", "note": "The lattice lengths are the unstrained crystal's, and the bare levels the strained film's.", "hse06_gap_eV": 0.4, "r2scan_rvv10_gap_without_spin_orbit_coupling_eV": 0.18, "spin_orbit_coupling_included": true, "bare_ionisation_energy_eV": 3.31, "bare_electron_affinity_eV": 2.91}, "fit": "2 cells of CaGa₂As₂(11-20) on 5 of AlGaAs₂(100), with [1-100] along [011], in 113.3 Å² and 240 atoms; the film is strained by +0.8% and −1.6% in the plane and +0.4% along its normal", "values": {"valence_offset_eV": 1.36, "conduction_offset_eV": 0.01, "work_of_separation_J_per_m2": 0.99, "shortest_distance_across_A": 2.44, "interface_dipole_eV": -0.75, "alignment": "between types I and II, as the two conduction edges are nearly level"}, "standard_errors": {}, "definitions": {"valence_offset_eV": "The film's valence edge less the substrate's.", "conduction_offset_eV": "The film's conduction edge less the substrate's.", "work_of_separation_J_per_m2": "The energy to part the interface into two relaxed slabs, with the film still strained.", "shortest_distance_across_A": "The shortest distance between an atom of the substrate and one of the film.", "interface_dipole_eV": "How far joining raises the film's levels against the substrate's, from where a common vacuum level puts them."}, "search": ["the learned potential PET-MAD, with D3's dispersion, relaxed 32 placings of 2 pairs of endings, and has a work of separation of 1.02 J/m² for this one", "AlGaAs₂ ends, before relaxing and in one cell of its face, in AlAs, GaAs at 2.0 Å", "CaGa₂As₂ ends, before relaxing and in one cell of its face, in CaGa₂As₂, CaGa₂As₂ at 2.0 Å", "AlGaAs₂'s indices are on its ordered cell's axes, and its (100) is the (110) face of its parent zincblende"], "other_endings": ["in the same DFT with AlGaAs₂ ending in GaAs, AlAs at 2.0 Å, which ranks 0.12 J/m² behind: valence offset +1.41 eV, conduction offset +0.06 eV, dipole −0.79 eV and work of separation 0.88 J/m², with a bare ionisation energy of 5.51 eV for AlGaAs₂ and As–As nearest across (its joined cell's furthest atom, of Ga, moved 0.75 Å)"], "bonding": "shortest distance across 2.44 Å (As–As, the film's atom first); contacts within 1.17 times their covalent radii and 0.7 Å of both atoms' shortest: As–As 0.9 per nm² at 2.44 Å, As–Al 2.6 per nm² at 2.49–2.51 Å, Ga–As 1.8 per nm² at 2.49–2.63 Å, Ga–Al 1.8 per nm² at 2.62–2.84 Å, Ca–As 1.8 per nm² at 2.73–3.18 Å, Ca–Al 0.9 per nm² at 3.18 Å", "structure": {"cell_A": [[3.996, 5.672, 0.0], [-11.988, 11.344, 0.0], [0.0, 0.0, 60.48]], "symbols": "Ga As Al As Ga As Al As Ga As Al As Ga As Al As Ga As Al As Ga As Al As Ga As Al As Ga As Al As Ga As Al As Ga As Al As Ga As Al As Ga As Al As Ga As Al As Ga As Al As Ga As Al As Ga As Al As Ga As Al As Ga As Al As Ga As Al As Ga As Al As Ga As Al As Ga As Al As Ga As Al As Ga As Al As Ga As Al As Ga As Al As Ga As Al As Ga As Al As Ga As Al As Ga As Al As Ca Ga Ga As As Ca Ga Ga As As Ca Ga Ga As As Ca Ga Ga As As Ca Ga Ga As As Ca Ga Ga As As Ca Ga Ga As As Ca Ga Ga As As Ca Ga Ga As As Ca Ga Ga As As Ca Ga Ga As As Ca Ga Ga As As Ca Ga Ga As As Ca Ga Ga As As Ca Ga Ga As As Ca Ga Ga As As Ca Ga Ga As As Ca Ga Ga As As Ca Ga Ga As As Ca Ga Ga As As Ca Ga Ga As As Ca Ga Ga As As Ca Ga Ga As As Ca Ga Ga As As", "substrate_atoms": 120, "positions_from_the_learned_potential_A": [[-7.99, 10.93, 7.73], [-9.99, 9.75, 7.04], [-5.99, 14.19, 9.17], [-7.99, 12.78, 9.29], [-7.99, 11.33, 11.29], [-9.99, 9.89, 11.24], [-5.99, 14.18, 13.27], [-7.99, 12.76, 13.27], [-7.99, 11.34, 15.26], [-9.99, 9.92, 15.26], [-5.99, 14.18, 17.26], [-7.99, 12.76, 17.26], [-7.99, 11.34, 19.26], [-9.99, 9.92, 19.26], [-5.99, 14.18, 21.26], [-7.99, 12.76, 21.26], [-7.99, 11.34, 23.26], [-9.99, 9.92, 23.26], [-5.92, 14.26, 25.3], [-7.93, 12.84, 25.24], [-7.92, 11.61, 27.34], [-9.88, 10.1, 27.3], [-5.81, 14.54, 29.41], [-7.93, 13.17, 29.38], [-4.0, 5.25, 7.73], [-2.0, 9.75, 7.04], [-2.0, 8.52, 9.17], [-4.0, 7.1, 9.29], [-3.99, 5.65, 11.29], [-2.0, 9.89, 11.24], [-2.0, 8.51, 13.27], [-4.0, 7.09, 13.27], [-4.0, 5.67, 15.26], [-2.0, 9.92, 15.26], [-2.0, 8.51, 17.26], [-4.0, 7.09, 17.26], [-4.0, 5.67, 19.26], [-2.0, 9.92, 19.26], [-2.0, 8.51, 21.26], [-4.0, 7.09, 21.26], [-4.0, 5.67, 23.26], [-2.0, 9.92, 23.26], [-2.05, 8.51, 25.28], [-4.04, 7.1, 25.21], [-4.06, 5.54, 27.09], [-2.03, 9.8, 27.38], [-1.91, 7.98, 29.16], [-4.06, 6.88, 29.04], [-4.0, 10.93, 7.73], [-6.0, 9.75, 7.04], [-5.99, 8.52, 9.17], [-4.0, 12.78, 9.29], [-3.99, 11.33, 11.29], [-5.99, 9.89, 11.24], [-5.99, 8.51, 13.27], [-4.0, 12.76, 13.27], [-4.0, 11.34, 15.26], [-5.99, 9.92, 15.26], [-5.99, 8.51, 17.26], [-4.0, 12.76, 17.26], [-4.0, 11.34, 19.26], [-5.99, 9.92, 19.26], [-5.99, 8.51, 21.26], [-4.0, 12.76, 21.26], [-4.0, 11.34, 23.26], [-5.99, 9.92, 23.26], [-5.98, 8.59, 25.3], [-3.95, 12.8, 25.31], [-3.9, 11.41, 27.35], [-5.97, 10.11, 27.28], [-5.69, 8.73, 29.25], [-3.82, 13.06, 29.3], [-7.99, 16.6, 7.73], [1.99, 4.08, 7.04], [2.0, 2.85, 9.17], [-0.0, 1.43, 9.29], [-7.99, 17.0, 11.29], [2.0, 4.22, 11.24], [2.0, 2.84, 13.27], [-0.0, 1.42, 13.27], [0.0, 0.0, 15.26], [2.0, 4.25, 15.26], [2.0, 2.84, 17.26], [-0.0, 1.42, 17.26], [0.0, 0.0, 19.26], [2.0, 4.25, 19.26], [2.0, 2.84, 21.26], [-0.0, 1.42, 21.26], [0.0, 0.0, 23.26], [2.0, 4.25, 23.26], [-10.0, 14.11, 25.2], [-0.03, 1.38, 25.26], [3.91, 5.58, 27.23], [1.94, 4.11, 27.21], [1.67, 2.75, 29.24], [-0.22, 1.22, 29.3], [-0.0, 5.25, 7.73], [-2.0, 4.08, 7.04], [-2.0, 2.85, 9.17], [-0.0, 7.1, 9.29], [0.0, 5.65, 11.29], [-2.0, 4.22, 11.24], [-2.0, 2.84, 13.27], [-0.0, 7.09, 13.27], [-0.0, 5.67, 15.26], [-2.0, 4.25, 15.26], [-2.0, 2.84, 17.26], [-0.0, 7.09, 17.26], [-0.0, 5.67, 19.26], [-2.0, 4.25, 19.26], [-2.0, 2.84, 21.26], [-0.0, 7.09, 21.26], [-0.0, 5.67, 23.26], [-2.0, 4.25, 23.26], [-2.04, 2.78, 25.2], [-0.05, 7.08, 25.21], [-0.01, 5.59, 27.14], [-2.04, 4.18, 27.16], [-2.33, 2.61, 29.0], [0.02, 6.58, 29.28], [-10.41, 12.83, 53.22], [0.73, 5.38, 52.98], [-1.58, 6.08, 52.98], [-3.64, 5.07, 53.44], [2.8, 6.41, 53.43], [-8.41, 15.67, 51.43], [-1.47, 2.15, 51.4], [-3.37, 3.66, 51.4], [-1.55, 7.96, 51.34], [0.71, 3.52, 51.33], [-10.41, 12.83, 49.32], [0.59, 5.06, 49.31], [-1.43, 6.42, 49.32], [-3.56, 5.13, 49.33], [2.73, 6.35, 49.33], [-8.4, 15.67, 47.35], [-1.44, 2.19, 47.35], [-3.39, 3.62, 47.35], [-1.54, 7.97, 47.35], [0.71, 3.51, 47.35], [-10.4, 12.83, 45.35], [0.56, 5.02, 45.35], [-1.39, 6.46, 45.35], [-3.54, 5.14, 45.35], [2.71, 6.34, 45.35], [-8.4, 15.67, 43.35], [-1.44, 2.19, 43.35], [-3.39, 3.62, 43.36], [-1.54, 7.97, 43.36], [0.71, 3.51, 43.35], [-10.4, 12.83, 41.36], [0.56, 5.02, 41.35], [-1.39, 6.46, 41.36], [-3.54, 5.14, 41.36], [2.71, 6.34, 41.35], [-8.4, 15.67, 39.36], [-1.44, 2.19, 39.36], [-3.39, 3.62, 39.36], [-1.54, 7.97, 39.36], [0.71, 3.51, 39.36], [-10.4, 12.83, 37.36], [0.56, 5.02, 37.36], [-1.39, 6.46, 37.37], [-3.54, 5.14, 37.37], [2.71, 6.34, 37.36], [-8.41, 15.62, 35.31], [-1.38, 2.25, 35.39], [-3.38, 3.6, 35.37], [-1.52, 7.98, 35.38], [0.73, 3.56, 35.33], [-10.33, 12.69, 33.26], [0.63, 5.17, 33.31], [-1.35, 6.57, 33.26], [-3.42, 5.11, 33.37], [2.76, 6.44, 33.38], [-4.42, 7.24, 31.7], [-1.24, 2.39, 31.47], [-3.48, 3.83, 31.18], [-1.65, 8.39, 31.58], [0.89, 3.53, 31.5], [-2.42, 9.99, 53.22], [-7.26, 8.21, 52.98], [-5.58, 14.59, 52.98], [-7.64, 13.58, 53.44], [-5.19, 9.24, 53.43], [-4.41, 7.16, 51.43], [-5.46, 10.66, 51.4], [-7.36, 12.17, 51.4], [-9.54, 10.8, 51.34], [-3.28, 12.03, 51.33], [-2.41, 9.99, 49.32], [-7.4, 7.9, 49.31], [-9.42, 9.26, 49.32], [-7.56, 13.63, 49.33], [-5.26, 9.19, 49.33], [-4.41, 7.16, 47.35], [-5.43, 10.7, 47.35], [-7.38, 12.13, 47.35], [-9.53, 10.81, 47.35], [-3.28, 12.02, 47.35], [-2.41, 10.0, 45.35], [-7.43, 7.86, 45.35], [-9.38, 9.29, 45.35], [-7.54, 13.64, 45.35], [-5.28, 9.18, 45.35], [-4.41, 7.16, 43.35], [-5.43, 10.7, 43.35], [-7.38, 12.13, 43.36], [-9.53, 10.81, 43.36], [-3.28, 12.02, 43.35], [-2.41, 10.0, 41.36], [-7.43, 7.86, 41.35], [-9.38, 9.29, 41.36], [-7.54, 13.64, 41.36], [-5.28, 9.18, 41.35], [-4.41, 7.16, 39.36], [-5.43, 10.7, 39.36], [-7.38, 12.13, 39.36], [-9.53, 10.81, 39.36], [-3.28, 12.02, 39.36], [-2.41, 10.0, 37.36], [-7.43, 7.86, 37.36], [-9.38, 9.29, 37.37], [-7.54, 13.64, 37.37], [-5.28, 9.18, 37.36], [-4.38, 7.14, 35.39], [-5.49, 10.74, 35.43], [-7.46, 12.12, 35.34], [-9.57, 10.75, 35.37], [-3.32, 12.03, 35.43], [-2.53, 10.12, 33.51], [-7.51, 7.79, 33.36], [-9.47, 9.14, 33.36], [-7.59, 13.52, 33.3], [-5.4, 9.18, 33.52], [-8.44, 15.85, 31.26], [-5.47, 10.34, 31.29], [-7.44, 11.77, 31.36], [-9.59, 10.48, 31.33], [-3.4, 11.85, 31.37]], "relaxed_positions_A": [[-7.99, 10.93, 7.73], [-9.99, 9.75, 7.04], [-5.99, 14.19, 9.17], [-7.99, 12.78, 9.29], [-7.99, 11.33, 11.29], [-9.99, 9.89, 11.24], [-5.99, 14.18, 13.27], [-7.99, 12.76, 13.27], [-7.99, 11.34, 15.26], [-9.99, 9.92, 15.26], [-5.99, 14.18, 17.26], [-7.99, 12.76, 17.26], [-7.99, 11.34, 19.26], [-9.99, 9.92, 19.26], [-5.99, 14.18, 21.26], [-7.99, 12.76, 21.26], [-7.99, 11.34, 23.26], [-9.99, 9.92, 23.26], [-5.91, 14.26, 25.31], [-7.92, 12.83, 25.24], [-7.92, 11.62, 27.35], [-9.87, 10.08, 27.32], [-5.8, 14.56, 29.46], [-7.9, 13.18, 29.4], [-4.0, 5.25, 7.73], [-2.0, 9.75, 7.04], [-2.0, 8.52, 9.17], [-4.0, 7.1, 9.29], [-3.99, 5.65, 11.29], [-2.0, 9.89, 11.24], [-2.0, 8.51, 13.27], [-4.0, 7.09, 13.27], [-4.0, 5.67, 15.26], [-2.0, 9.92, 15.26], [-2.0, 8.51, 17.26], [-4.0, 7.09, 17.26], [-4.0, 5.67, 19.26], [-2.0, 9.92, 19.26], [-2.0, 8.51, 21.26], [-4.0, 7.09, 21.26], [-4.0, 5.67, 23.26], [-2.0, 9.92, 23.26], [-2.04, 8.51, 25.29], [-4.03, 7.09, 25.22], [-4.08, 5.57, 27.12], [-2.03, 9.82, 27.38], [-1.91, 8.03, 29.16], [-4.03, 6.89, 29.07], [-4.0, 10.93, 7.73], [-6.0, 9.75, 7.04], [-5.99, 8.52, 9.17], [-4.0, 12.78, 9.29], [-3.99, 11.33, 11.29], [-5.99, 9.89, 11.24], [-5.99, 8.51, 13.27], [-4.0, 12.76, 13.27], [-4.0, 11.34, 15.26], [-5.99, 9.92, 15.26], [-5.99, 8.51, 17.26], [-4.0, 12.76, 17.26], [-4.0, 11.34, 19.26], [-5.99, 9.92, 19.26], [-5.99, 8.51, 21.26], [-4.0, 12.76, 21.26], [-4.0, 11.34, 23.26], [-5.99, 9.92, 23.26], [-5.98, 8.59, 25.3], [-3.94, 12.8, 25.31], [-3.9, 11.44, 27.38], [-5.96, 10.12, 27.27], [-5.68, 8.73, 29.25], [-3.81, 13.08, 29.32], [-7.99, 16.6, 7.73], [1.99, 4.08, 7.04], [2.0, 2.85, 9.17], [-0.0, 1.43, 9.29], [-7.99, 17.0, 11.29], [2.0, 4.22, 11.24], [2.0, 2.84, 13.27], [0.0, 1.42, 13.27], [0.0, 0.0, 15.26], [2.0, 4.25, 15.26], [2.0, 2.84, 17.26], [0.0, 1.42, 17.26], [0.0, 0.0, 19.26], [2.0, 4.25, 19.26], [2.0, 2.84, 21.26], [0.0, 1.42, 21.26], [0.0, 0.0, 23.26], [2.0, 4.25, 23.26], [-9.99, 14.1, 25.2], [-0.03, 1.36, 25.27], [3.91, 5.51, 27.2], [1.93, 4.08, 27.22], [1.72, 2.72, 29.28], [-0.17, 1.14, 29.32], [-0.0, 5.25, 7.73], [-2.0, 4.08, 7.04], [-2.0, 2.85, 9.17], [-0.0, 7.1, 9.29], [0.0, 5.65, 11.29], [-2.0, 4.22, 11.24], [-2.0, 2.84, 13.27], [0.0, 7.09, 13.27], [0.0, 5.67, 15.26], [-2.0, 4.25, 15.26], [-2.0, 2.84, 17.26], [0.0, 7.09, 17.26], [0.0, 5.67, 19.26], [-2.0, 4.25, 19.26], [-2.0, 2.84, 21.26], [0.0, 7.09, 21.26], [0.0, 5.67, 23.26], [-2.0, 4.25, 23.26], [-2.03, 2.78, 25.21], [-0.05, 7.07, 25.22], [0.01, 5.58, 27.14], [-2.04, 4.21, 27.18], [-2.21, 2.43, 28.8], [0.02, 6.6, 29.29], [-10.44, 12.84, 53.27], [0.7, 5.39, 53.03], [-1.61, 6.09, 53.02], [-3.67, 5.08, 53.49], [2.77, 6.42, 53.48], [-8.44, 15.68, 51.48], [-1.5, 2.16, 51.44], [-3.4, 3.67, 51.45], [-1.58, 7.97, 51.39], [0.68, 3.53, 51.38], [-10.44, 12.84, 49.37], [0.56, 5.07, 49.36], [-1.46, 6.43, 49.36], [-3.59, 5.14, 49.38], [2.7, 6.36, 49.38], [-8.44, 15.68, 47.4], [-1.47, 2.2, 47.39], [-3.42, 3.63, 47.4], [-1.57, 7.98, 47.4], [0.68, 3.52, 47.39], [-10.43, 12.84, 45.4], [0.53, 5.03, 45.4], [-1.42, 6.47, 45.4], [-3.57, 5.15, 45.4], [2.68, 6.36, 45.4], [-8.44, 15.68, 43.4], [-1.47, 2.2, 43.4], [-3.42, 3.63, 43.4], [-1.57, 7.98, 43.4], [0.68, 3.52, 43.4], [-10.43, 12.84, 41.4], [0.53, 5.03, 41.4], [-1.42, 6.47, 41.41], [-3.57, 5.15, 41.41], [2.68, 6.36, 41.4], [-8.44, 15.68, 39.41], [-1.47, 2.2, 39.41], [-3.42, 3.63, 39.41], [-1.57, 7.98, 39.41], [0.68, 3.52, 39.41], [-10.43, 12.84, 37.41], [0.53, 5.03, 37.41], [-1.42, 6.47, 37.41], [-3.57, 5.15, 37.41], [2.68, 6.36, 37.41], [-8.42, 15.63, 35.39], [-1.4, 2.26, 35.45], [-3.4, 3.59, 35.49], [-1.55, 7.97, 35.4], [0.72, 3.57, 35.36], [-10.34, 12.73, 33.33], [0.6, 5.15, 33.37], [-1.38, 6.53, 33.34], [-3.46, 5.11, 33.49], [2.71, 6.47, 33.4], [-4.49, 7.16, 31.75], [-1.16, 2.35, 31.44], [-3.4, 3.44, 31.7], [-1.68, 8.37, 31.61], [0.91, 3.55, 31.49], [-2.45, 10.0, 53.27], [-7.29, 8.22, 53.03], [-5.61, 14.6, 53.02], [-7.67, 13.59, 53.49], [-5.23, 9.25, 53.48], [-4.45, 7.17, 51.48], [-5.49, 10.67, 51.44], [-7.39, 12.18, 51.45], [-9.57, 10.81, 51.39], [-3.31, 12.04, 51.38], [-2.45, 10.0, 49.37], [-7.43, 7.91, 49.36], [-9.45, 9.27, 49.36], [-7.59, 13.64, 49.38], [-5.29, 9.2, 49.38], [-4.44, 7.17, 47.4], [-5.46, 10.71, 47.39], [-7.41, 12.14, 47.4], [-9.57, 10.82, 47.4], [-3.31, 12.03, 47.39], [-2.44, 10.01, 45.4], [-7.46, 7.87, 45.4], [-9.41, 9.3, 45.4], [-7.57, 13.66, 45.4], [-5.31, 9.19, 45.4], [-4.44, 7.17, 43.4], [-5.46, 10.71, 43.4], [-7.41, 12.14, 43.4], [-9.57, 10.82, 43.4], [-3.31, 12.03, 43.4], [-2.44, 10.01, 41.4], [-7.46, 7.87, 41.4], [-9.41, 9.3, 41.41], [-7.57, 13.66, 41.41], [-5.31, 9.19, 41.4], [-4.44, 7.17, 39.41], [-5.46, 10.71, 39.41], [-7.41, 12.14, 39.41], [-9.57, 10.82, 39.41], [-3.31, 12.03, 39.41], [-2.44, 10.01, 37.41], [-7.46, 7.87, 37.41], [-9.41, 9.3, 37.41], [-7.57, 13.66, 37.41], [-5.31, 9.19, 37.41], [-4.44, 7.17, 35.48], [-5.52, 10.72, 35.47], [-7.47, 12.12, 35.41], [-9.59, 10.76, 35.4], [-3.35, 12.03, 35.46], [-2.58, 10.11, 33.57], [-7.54, 7.78, 33.39], [-9.46, 9.16, 33.41], [-7.58, 13.53, 33.35], [-5.41, 9.16, 33.54], [-8.39, 15.76, 31.41], [-5.46, 10.33, 31.31], [-7.42, 11.78, 31.41], [-9.59, 10.52, 31.36], [-3.39, 11.85, 31.39]], "largest_force_eV_per_A": 0.028}, "run_times": ["structure search with the learned potential PET-MAD and D3 (240 atoms): 485 s on 16 vCPUs (AMD EPYC).", "r²SCAN+rVV10 potentials and edges of a bulk crystal in our DFT code, 2 runs (4 to 5 atoms): 6 to 7 s each on 16 vCPUs (AMD EPYC, Intel Xeon).", "HSE06 band edges of a bulk crystal in our DFT code, 2 runs (4 to 5 atoms): 9 to 18 s each on 16 vCPUs (AMD EPYC).", "r²SCAN+rVV10 relaxation of a slab in our DFT code, 5 runs (120 to 240 atoms): 143 to 3,962 s each on 16 vCPUs (AMD EPYC, Intel Xeon).", "r²SCAN+rVV10 single point of a slab in our DFT code, 2 runs (240 atoms): 210 to 752 s each on 60 vCPUs (Intel Xeon).", "r²SCAN+rVV10 single point of a slab in our DFT code, 3 runs (120 atoms): 93 to 199 s each on 16 vCPUs (AMD EPYC, Intel Xeon)."]}